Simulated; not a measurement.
{"series": "Wet etching by OH⁻ with N(CH₃)₄⁺, with 3 further water molecules: A bond at a corner of a ten-atom cage cut from silicon and capped with H, as on a (111) face", "what_changes": "the centre's groups", "about": "These values are gathered from the members' own records, and the series may have further members that aren't given here. A pair of members is compared in the methods that have both. The methods disagree on it if two put it in opposite orders, each by more than any stated margin, and it's otherwise too close to tell if one is within that margin. Signs are counted likewise. A percentage is null where the mean size is within the margin. Agreement between methods doesn't show that they're right.", "quantities": [{"quantity": "the free-energy barrier at 25 °C, in kJ/mol, as the largest rise from the separate reactants, their complex or an intermediate", "methods_and_checks": ["Each cluster is a free molecule, whose name gives the bond that breaks after a dash, or as atoms 1 and 2 of its SMILES, and one step's rate isn't a film's etch rate. The functionals' values are def2-TZVPD single points by PySCF 2.15.1, in SMD water unless another continuum is named, on B3LYP-D4's structures, which a learned potential proposed, and with B3LYP-D4's vibrations. Any CCSD(T) is Psi4 1.11's DLPNO, with MP2's correction to the basis limit and ωB97M-V's solvation. The separate reactants are the cluster alone, and the etchant with its waters, each at 1 mol/L but for water, which is pure. Every method's barrier is along the path whose top is the lowest found by ωB97M-V, though it may start from a minimum beside that path, and every method's highest free energy is on that same path, which needn't be the lowest by the other methods. These calculations missed their check against measurements. ωB97M-V's barriers are 13 kJ/mol (17%) off on average for molecules in water, and order 49 of 53 clearly different pairs rightly, but its differences are about as far off as the measured ones are large. Against films' etch rates it's 27 kJ/mol (30%) off for Si, Ge and their compounds, and 44 (54%) too low for metals' oxides. It orders only 24 of 35 clear pairs of films rightly, and wrongly makes nitride faster than silica in dilute HF, and Ge slower than Si in H₂O₂.", "Water's own path also runs in such a bath, so a barrier above water's doesn't mean that this etchant slows the step.", "The etchant's parts start together, and the cost of bringing them together from a dilute bath is left out."], "members": [{"member": "SiH–Si at a corner of a ten-atom cage cut from silicon and capped with H, as on a (111) face", "note": "Associative. Its zero leaves out the coming together of C₄H₁₂N⁺ and OH⁻ from a dilute bath, whose free energy is +6 kJ/mol by ωB97M-V at 1 mol/L, from three waters round each.", "ωB97M-V": 49.8, "PBE0-D3(BJ)": 52.3, "r²SCAN-D4": 52.8, "LC-ωPBE-D3(BJ)": 64.2, "ωB97M-V in C-PCM": 44.9}, {"member": "Si(OH)–Si at a corner of a ten-atom cage cut from silicon and capped with H, as on a (111) face", "note": "Direct. Its zero leaves out the coming together of C₄H₁₂N⁺ and OH⁻ from a dilute bath, whose free energy is +6 kJ/mol by ωB97M-V at 1 mol/L, from three waters round each. Its record lists a doubt.", "ωB97M-V": 68.1, "PBE0-D3(BJ)": 72.3, "r²SCAN-D4": 67.9, "LC-ωPBE-D3(BJ)": 73.8, "ωB97M-V in C-PCM": 63.7}, {"member": "SiF–Si at a corner of a ten-atom cage cut from silicon and capped with H, as on a (111) face", "note": "Associative. Its zero leaves out the coming together of C₄H₁₂N⁺ and OH⁻ from a dilute bath, whose free energy is +6 kJ/mol by ωB97M-V at 1 mol/L, from three waters round each.", "ωB97M-V": 42.2, "PBE0-D3(BJ)": 44.3, "r²SCAN-D4": 42.5, "LC-ωPBE-D3(BJ)": 45.8, "ωB97M-V in C-PCM": 40.9}], "agreement": {"margin": 4.0, "all methods": {"on_each_member's_sign": {"agree": 3, "disagree": 0}, "on_each_pair's_order": {"agree": 2, "disagree": 0, "too_close_to_tell": 1}}, "PBE0-D3(BJ) against ωB97M-V": {"on_each_member's_sign": {"agree": 3, "disagree": 0}, "on_each_pair's_order": {"agree": 3, "disagree": 0}, "mean_difference": 2.93, "mean_absolute_difference_as_percent_of_the_mean_size": 5.5, "mean_absolute_difference_in_changes_between_members_as_percent_of_their_mean_size": 8.1}, "r²SCAN-D4 against ωB97M-V": {"on_each_member's_sign": {"agree": 3, "disagree": 0}, "on_each_pair's_order": {"agree": 3, "disagree": 0}, "mean_difference": 1.03, "mean_absolute_difference_as_percent_of_the_mean_size": 2.2, "mean_absolute_difference_in_changes_between_members_as_percent_of_their_mean_size": 12.4}, "LC-ωPBE-D3(BJ) against ωB97M-V": {"on_each_member's_sign": {"agree": 3, "disagree": 0}, "on_each_pair's_order": {"agree": 3, "disagree": 0}, "mean_difference": 7.9, "mean_absolute_difference_as_percent_of_the_mean_size": 14.8, "mean_absolute_difference_in_changes_between_members_as_percent_of_their_mean_size": 41.7}, "ωB97M-V in C-PCM against ωB97M-V": {"on_each_member's_sign": {"agree": 3, "disagree": 0}, "on_each_pair's_order": {"agree": 2, "disagree": 0, "too_close_to_tell": 1}, "mean_difference": -3.53, "mean_absolute_difference_as_percent_of_the_mean_size": 6.6, "mean_absolute_difference_in_changes_between_members_as_percent_of_their_mean_size": 13.9}}}, {"quantity": "the path's highest free energy above the separate reactants at 25 °C, in kJ/mol", "methods_and_checks": ["Each cluster is a free molecule, whose name gives the bond that breaks after a dash, or as atoms 1 and 2 of its SMILES, and one step's rate isn't a film's etch rate. The functionals' values are def2-TZVPD single points by PySCF 2.15.1, in SMD water unless another continuum is named, on B3LYP-D4's structures, which a learned potential proposed, and with B3LYP-D4's vibrations. Any CCSD(T) is Psi4 1.11's DLPNO, with MP2's correction to the basis limit and ωB97M-V's solvation. The separate reactants are the cluster alone, and the etchant with its waters, each at 1 mol/L but for water, which is pure. Every method's barrier is along the path whose top is the lowest found by ωB97M-V, though it may start from a minimum beside that path, and every method's highest free energy is on that same path, which needn't be the lowest by the other methods. These calculations missed their check against measurements. ωB97M-V's barriers are 13 kJ/mol (17%) off on average for molecules in water, and order 49 of 53 clearly different pairs rightly, but its differences are about as far off as the measured ones are large. Against films' etch rates it's 27 kJ/mol (30%) off for Si, Ge and their compounds, and 44 (54%) too low for metals' oxides. It orders only 24 of 35 clear pairs of films rightly, and wrongly makes nitride faster than silica in dilute HF, and Ge slower than Si in H₂O₂.", "Water's own path also runs in such a bath, so a barrier above water's doesn't mean that this etchant slows the step.", "The etchant's parts start together, and the cost of bringing them together from a dilute bath is left out."], "members": [{"member": "SiH–Si at a corner of a ten-atom cage cut from silicon and capped with H, as on a (111) face", "ωB97M-V": 49.8, "PBE0-D3(BJ)": 52.3, "r²SCAN-D4": 52.8, "LC-ωPBE-D3(BJ)": 64.2, "ωB97M-V in C-PCM": 44.9}, {"member": "Si(OH)–Si at a corner of a ten-atom cage cut from silicon and capped with H, as on a (111) face", "ωB97M-V": 42.2, "PBE0-D3(BJ)": 45.1, "r²SCAN-D4": 40.6, "LC-ωPBE-D3(BJ)": 50.8, "ωB97M-V in C-PCM": 34.4}, {"member": "SiF–Si at a corner of a ten-atom cage cut from silicon and capped with H, as on a (111) face", "ωB97M-V": 42.2, "PBE0-D3(BJ)": 44.3, "r²SCAN-D4": 42.5, "LC-ωPBE-D3(BJ)": 45.8, "ωB97M-V in C-PCM": 40.9}], "agreement": {"margin": 4.0, "all methods": {"on_each_member's_sign": {"agree": 3, "disagree": 0}, "on_each_pair's_order": {"agree": 1, "disagree": 1, "too_close_to_tell": 1}}, "PBE0-D3(BJ) against ωB97M-V": {"on_each_member's_sign": {"agree": 3, "disagree": 0}, "on_each_pair's_order": {"agree": 2, "disagree": 0, "too_close_to_tell": 1}, "mean_difference": 2.5, "mean_absolute_difference_as_percent_of_the_mean_size": 5.6, "mean_absolute_difference_in_changes_between_members_as_percent_of_their_mean_size": 10.5}, "r²SCAN-D4 against ωB97M-V": {"on_each_member's_sign": {"agree": 3, "disagree": 0}, "on_each_pair's_order": {"agree": 2, "disagree": 0, "too_close_to_tell": 1}, "mean_difference": 0.567, "mean_absolute_difference_as_percent_of_the_mean_size": 3.7, "mean_absolute_difference_in_changes_between_members_as_percent_of_their_mean_size": 60.5}, "LC-ωPBE-D3(BJ) against ωB97M-V": {"on_each_member's_sign": {"agree": 3, "disagree": 0}, "on_each_pair's_order": {"agree": 2, "disagree": 0, "too_close_to_tell": 1}, "mean_difference": 8.87, "mean_absolute_difference_as_percent_of_the_mean_size": 19.8, "mean_absolute_difference_in_changes_between_members_as_percent_of_their_mean_size": 142.1}, "ωB97M-V in C-PCM against ωB97M-V": {"on_each_member's_sign": {"agree": 3, "disagree": 0}, "on_each_pair's_order": {"agree": 1, "disagree": 0, "too_close_to_tell": 2}, "mean_difference": -4.67, "mean_absolute_difference_as_percent_of_the_mean_size": 10.4, "mean_absolute_difference_in_changes_between_members_as_percent_of_their_mean_size": 85.5}}}]}